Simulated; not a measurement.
{"formula": "Sc3Ag4Si4", "space_group": "Immm", "property": "plasma frequency and Fermi velocity", "method": {"name": "r²SCAN", "program": "The DFT code and BoltzTraP2 26.3.1", "known_error": "In our tests on 28 metals, its plasma frequencies missed the measured ones by 13% in the median and were mostly too high, most of all in the magnets Fe and FeSn, at 1.7 and 2.6 times the measured."}, "notes": ["BoltzTraP2 interpolated the bands from 1296 irreducible k-points. The sums over the Fermi surface are at 300 K, without spin–orbit coupling. The plasma frequency is Drude's, unscreened. All electrons are taken to have one mean free path λ, which isn't calculated. Correlations that make electrons heavier are left out."], "structure": {"cell": {"a": 3.725, "b": 4.127, "c": 25.812}, "sites": [["Sc", "2a", 0, 0, 0], ["Sc", "4j", 0.5, 0, 0.353], ["Ag", "4i", 0, 0, 0.2555], ["Ag", "4j", 0.5, 0, 0.0919], ["Si", "4i", 0, 0, 0.4558], ["Si", "4j", 0.5, 0, 0.1846]], "relaxed_in": "r²SCAN", "starting_structure": "a guess, made by putting other elements into a structure that a learned potential had relaxed, and scaling its cell"}, "values": {"plasma_frequency_eV": 3.54, "rms_fermi_velocity_1e5_m_per_s": 4.67, "resistivity_times_mean_free_path_1e-16_ohm_m2": 20.1, "lowest_plasma_frequency_eV": 2.85, "highest_plasma_frequency_eV": 4.39, "resistivity_times_mean_free_path_along_best_axis_1e-16_ohm_m2": 12.0, "resistivity_times_mean_free_path_along_worst_axis_1e-16_ohm_m2": 34.0}, "ground_state": {"method": "r²SCAN", "program": "dft", "energy_above_hull_meV_per_atom": 157, "magnetic_order": "none"}, "notes_on_the_results": {"notes": ["The plasma frequency is 4.39 eV along a, 3.18 along b and 2.85 along c, with a root mean square of 3.54. On their own k-mesh, these sums have 0.40 states per eV and atom at the Fermi level.", "The resistivity times λ is 12.0 × 10⁻¹⁶ Ω m² along a, 27.3 along b and 34.0 along c, with a harmonic mean of 20.1.", "The remaining notes are on the crystal's structure and ground state.", "Another structure of this formula, one built by analogy with a form of Sc₃Cu₄Si₄, in space group Immm too but with its atoms arranged differently, lies 84 meV per atom below the crystal."]}, "run_times": {"this_property": ["r²SCAN single point with band energies, 7 runs (11 atoms, 256 k-points): from 8 s (bands at 86 k-points) to 30 s (bands at 1,296 k-points) on 16 vCPUs (AMD EPYC), summing to 2.0 min.", "BoltzTraP2, band interpolation and Boltzmann transport, 4 runs (11 atoms, 7 bands): from 4 s (86 irreducible k-points) to 11 s (1,296 irreducible k-points) on 4 vCPUs (AMD EPYC), summing to 26 s.", "Together these used 35 vCPU-minutes."]}}